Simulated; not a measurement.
{"material": "Pnnm OsSb₂(110) on I-42d CuBSe₂(101)", "family": "junctions of semiconductors and insulators", "design": {"substrate": "CuBSe2", "film": "OsSb2", "fit": 1}, "method": "One abrupt interface between two stoichiometric slabs in vacuum, at 0 K, with the film strained to the substrate. Indices are on the axes of each space group's standard setting. Each crystal was relaxed beforehand in r²SCAN+rVV10 in VASP. The learned potential PET-MAD ranked its faces and endings, and with D3 chose the arrangement, and but for magnetic metals and some other magnets set the film's thinning and inner displacements and each slab's far face, which DFT holds as they are. r²SCAN+rVV10 in our DFT code (PAW, 480 eV, dipole correction) relaxed up to 6 Å on each side of the interface, and the same atoms of each slab alone, for up to three pairs of endings. The values are those of the pair with the highest work of separation less the cost of its two cuts, which is the potential's less what the bare slabs gain in DFT. Band edges are those of the unstrained bulk crystals in HSE06, plus any spin–orbit shift from r²SCAN in VASP, lined up by the atoms' potentials in each slab's middle, and followed to the interface along any field there.", "check_against_measurements": {"summary": "The valence offsets were compared with published measurements on 103 pairs, whatever face was measured, and the conduction offsets on 40, many of them derived from measured gaps. They were 0.91 and 0.93 eV off (root mean square). Half of the valence offsets were within 0.38 eV, but 19 missed by over 1 eV, and the worst by 3.9 eV. Sorted afterwards, those with a face that is said to be made neutral by a partly filled plane, or with a warning of a field, did no better than predicting no change, and those with a gap of over 6 eV were about 1.2 eV off. The work and the dipole are unchecked. About a fifth of the library was added after this comparison: most of its magnets, ordered alloys and semimetals, every crystal of over 24 atoms, and those with Pr, Nd or a noble gas.", "properties": {"valence offset": {"bar": "missed, with a mean error in a change of 0.92 eV, against a bar of 0.35 and 1.76 for predicting no change", "least_change_taken_as_resolved": "0.95 eV"}, "conduction offset": {"bar": "missed, with a mean error in a change of 0.70 eV, against a bar of 0.35 and 1.42 for predicting no change", "least_change_taken_as_resolved": "0.95 eV"}}}, "known_limit": "Our DFT code often warns that a k-mesh, which is shifted off Γ, lacks the crystal's symmetry. For 107 bulk crystals with that warning, the HSE06 gaps were within 0.1 eV of VASP's. Its effect on the slabs is untested.", "warnings": ["Nothing tests how far the two crystals would react in time, or whether this interface could be grown. Other faces, endings or oxygen contents can give very different values."], "caution": "Some of these results are doubtful; see the notes after them.", "substrate": {"formula": "CuBSe2", "space_group": "I-42d", "lattice_lengths_A": [5.273, 5.273, 9.643], "face": "(101)", "cells_in_the_ending": 1, "outer_planes_before_relaxing": "Cu, Se at 0.6 Å, Cu at 1.2 Å, Se at 1.9 Å", "on_the_relaxed_bare_face": "each element's outermost atom lies at a depth of 0.0 Å for Se, 0.3 Å for Cu and 1.9 Å for B", "hse06_gap_eV": 2.34, "r2scan_rvv10_gap_without_spin_orbit_coupling_eV": 1.66, "spin_orbit_coupling_included": true, "bare_ionisation_energy_eV": 5.24, "bare_electron_affinity_eV": 2.89}, "film": {"formula": "OsSb2", "space_group": "Pnnm", "lattice_lengths_A": [5.95, 6.703, 3.226], "face": "(110)", "cells_in_the_ending": 1, "outer_planes_before_relaxing": "Sb, Sb at 1.3 Å, Os₂ at 2.0 Å, Sb at 2.8 Å", "on_the_relaxed_bare_face": "each element's outermost atom lies at a depth of 0.0 Å for Sb and 1.6 Å for Os", "note": "The lattice lengths are the unstrained crystal's, and the bare levels the strained film's.", "hse06_gap_eV": 0.88, "r2scan_rvv10_gap_without_spin_orbit_coupling_eV": 0.51, "spin_orbit_coupling_included": true, "bare_ionisation_energy_eV": 5.17, "bare_electron_affinity_eV": 4.28}, "fit": "3 cells of OsSb₂(110) on 3 of CuBSe₂(101), with [1-1-1] along [1-3-1], in 86.9 Å² and 186 atoms; the film is strained by +1.1% and −0.9% in the plane and +0.0% along its normal", "values": {"valence_offset_eV": -0.27, "conduction_offset_eV": -1.73, "work_of_separation_J_per_m2": 1.06, "shortest_distance_across_A": 2.48, "interface_dipole_eV": -0.34, "alignment": "staggered (type II), with the lower conduction edge in OsSb₂ and the higher valence edge in CuBSe₂"}, "standard_errors": {"valence_offset_eV": 0.2, "conduction_offset_eV": 0.2, "interface_dipole_eV": 0.2}, "definitions": {"valence_offset_eV": "The film's valence edge less the substrate's.", "conduction_offset_eV": "The film's conduction edge less the substrate's.", "work_of_separation_J_per_m2": "The energy to part the interface into two relaxed slabs, with the film still strained.", "shortest_distance_across_A": "The shortest distance between an atom of the substrate and one of the film.", "interface_dipole_eV": "How far joining raises the film's levels against the substrate's, from where a common vacuum level puts them.", "standard_errors": "Rough allowances for tied endings, a field in a slab, charge in r²SCAN's bands or a semimetal's gap on the k-mesh. They aren't statistical, and leave out the method's own error."}, "search": ["the learned potential PET-MAD, with D3's dispersion, relaxed 64 placings of 2 pairs of endings, and has a work of separation of 1.02 J/m² for this one", "CuBSe₂ ends, before relaxing and in one cell of its face, in Cu, Se at 0.6 Å, Cu at 1.2 Å, Se at 1.9 Å", "OsSb₂ ends, before relaxing and in one cell of its face, in Sb, Sb at 1.3 Å, Os₂ at 2.0 Å, Sb at 2.8 Å"], "other_endings": ["in the same DFT with CuBSe₂ ending in Se, B at 0.4 Å, Se at 0.9 Å, B at 1.5 Å, which ranks 0.57 J/m² behind: valence offset +0.04 eV, conduction offset −1.42 eV, dipole −0.54 eV and work of separation 0.49 J/m², with a bare ionisation energy of 5.74 eV for CuBSe₂ and Sb–B nearest across (its joined cell's furthest atom, of Sb, moved 1.34 Å; less sure, for next to no gap in the joined cell, states deep in a bare slab's gap and a rearranged joined cell)"], "bonding": "shortest distance across 2.48 Å (Sb–Cu, the film's atom first); contacts within 1.17 times their covalent radii and 0.7 Å of both atoms' shortest: Sb–Cu 10.4 per nm² at 2.48–2.97 Å, Sb–Se 2.3 per nm² at 2.70–2.87 Å, Os–Cu 4.6 per nm² at 2.76–2.97 Å", "structure": {"cell_A": [[7.91, 5.495, 0.0], [-7.91, 5.495, 0.0], [0.0, 0.0, 53.76]], "symbols": "Se B Se B Se Cu Se Cu Se B Se B Se Cu Se Cu Se B Se B Se Cu Se Cu Se B Se B Se Cu Se Cu Se B Se B Se Cu Se Cu Se B Se B Se Cu Se Cu Se B Se B Se Cu Se Cu Se B Se B Se Cu Se Cu Se B Se B Se Cu Se Cu Se B Se B Se Cu Se Cu Se B Se B Se Cu Se Cu Se B Se B Se Cu Se Cu Sb Sb Os Os Sb Sb Sb Sb Os Os Sb Sb Sb Sb Os Os Sb Sb Sb Sb Os Os Sb Sb Sb Sb Os Os Sb Sb Sb Sb Os Os Sb Sb Sb Sb Os Os Sb Sb Sb Sb Os Os Sb Sb Sb Sb Os Os Sb Sb Sb Sb Os Os Sb Sb Sb Sb Os Os Sb Sb Sb Sb Os Os Sb Sb Sb Sb Os Os Sb Sb Sb Sb Os Os Sb Sb Sb Sb Os Os Sb Sb", "substrate_atoms": 96, "positions_from_the_learned_potential_A": [[1.28, 6.02, 6.87], [0.29, 7.49, 7.75], [1.09, 9.31, 7.57], [2.63, 5.41, 8.29], [-1.4, 7.13, 8.68], [2.58, 8.97, 9.41], [-3.71, 5.07, 10.04], [0.0, 6.79, 10.57], [1.32, 8.59, 11.39], [-0.0, 10.15, 11.76], [-1.56, 6.36, 12.33], [2.64, 8.05, 12.91], [-3.96, 4.12, 13.28], [-0.0, 5.93, 14.07], [1.56, 7.62, 14.65], [-0.0, 9.31, 15.22], [-1.32, 5.62, 16.02], [2.64, 7.2, 16.38], [-4.2, 3.39, 16.96], [-5.27, 5.08, 17.54], [1.32, 6.65, 17.9], [-0.0, 8.46, 18.69], [-6.35, 4.64, 19.29], [2.59, 6.31, 19.87], [-1.35, 8.15, 20.62], [-5.27, 4.2, 21.04], [1.08, 5.88, 21.64], [-0.04, 7.6, 22.13], [1.35, 9.11, 22.6], [-2.58, 5.47, 23.15], [-1.01, 7.06, 23.85], [2.4, 8.18, 24.76], [-3.99, 6.02, 6.87], [-4.98, 7.49, 7.75], [3.73, 3.81, 7.57], [-2.64, 5.41, 8.29], [1.24, 1.63, 8.68], [-2.69, 8.97, 9.41], [6.84, 5.07, 10.04], [-5.27, 6.79, 10.57], [3.95, 3.1, 11.39], [2.63, 4.66, 11.76], [1.08, 0.86, 12.33], [-2.64, 8.05, 12.91], [-1.32, 9.62, 13.28], [-5.27, 5.93, 14.07], [-3.71, 7.62, 14.65], [2.64, 3.82, 15.22], [-6.59, 5.62, 16.02], [-2.64, 7.2, 16.38], [-1.56, 8.89, 16.96], [5.27, 5.08, 17.54], [-3.96, 6.65, 17.9], [2.64, 2.97, 18.69], [4.19, 4.66, 19.27], [-2.7, 6.33, 19.91], [1.31, 2.69, 20.61], [5.26, 4.23, 21.01], [-4.28, 5.93, 21.66], [2.54, 2.19, 22.22], [3.88, 3.76, 22.55], [0.22, 0.21, 23.02], [1.65, 1.83, 24.01], [-2.47, 8.81, 24.28], [6.56, 6.02, 6.87], [-2.35, 1.99, 7.75], [-1.55, 3.81, 7.57], [-0.01, 10.91, 8.29], [3.87, 7.13, 8.68], [-0.06, 3.47, 9.41], [1.57, 5.07, 10.04], [5.28, 6.79, 10.57], [-1.32, 3.1, 11.39], [-2.64, 4.66, 11.76], [3.71, 6.36, 12.33], [-0.0, 2.55, 12.91], [1.32, 4.12, 13.28], [5.27, 5.93, 14.07], [-1.08, 2.13, 14.65], [-2.64, 3.82, 15.22], [3.96, 5.62, 16.02], [-0.0, 1.7, 16.38], [1.08, 3.39, 16.96], [-0.0, 5.08, 17.54], [-1.32, 1.16, 17.9], [-2.64, 2.97, 18.69], [-1.09, 4.68, 19.27], [0.04, 0.85, 19.83], [3.92, 8.15, 20.55], [-0.03, 4.22, 21.0], [6.35, 5.93, 21.48], [-2.66, 2.13, 22.02], [-1.29, 3.61, 22.51], [2.31, 5.51, 23.69], [4.3, 7.04, 23.69], [0.57, 3.6, 25.23], [-2.54, 1.94, 46.89], [-4.23, 7.86, 45.86], [3.48, 4.85, 45.06], [-0.45, 2.13, 45.2], [5.93, 5.55, 44.32], [-1.46, 3.5, 43.13], [2.86, 3.99, 42.72], [6.0, 5.63, 41.46], [-2.07, 2.66, 40.67], [4.52, 3.57, 40.67], [0.4, 3.35, 39.88], [3.52, 4.95, 38.62], [5.2, 7.26, 38.27], [0.42, 3.37, 37.01], [2.89, 4.05, 36.22], [-1.07, 1.3, 36.22], [5.36, 4.74, 35.43], [-2.07, 2.68, 34.17], [-0.39, 4.99, 33.82], [5.38, 4.76, 32.56], [5.21, 7.28, 31.76], [-4.02, 8.2, 31.77], [-0.23, 2.48, 30.98], [2.89, 4.12, 29.73], [4.53, 6.47, 29.32], [-0.17, 2.47, 28.18], [-0.26, 4.97, 27.36], [6.19, 5.98, 27.37], [4.64, 3.92, 26.6], [-2.05, 2.51, 25.65], [0.09, 0.11, 46.89], [-1.59, 6.02, 45.86], [-1.79, 8.52, 45.06], [-5.72, 5.79, 45.2], [0.66, 9.21, 44.32], [1.18, 1.67, 43.13], [-2.42, 7.66, 42.72], [0.73, 9.3, 41.46], [0.56, 0.83, 40.67], [-0.76, 7.23, 40.67], [-4.88, 7.01, 39.88], [-1.75, 8.61, 38.62], [-0.07, 10.92, 38.27], [-4.86, 7.03, 37.01], [-2.39, 7.72, 36.22], [-6.34, 4.97, 36.22], [0.08, 8.41, 35.43], [0.57, 0.85, 34.17], [2.25, 3.16, 33.82], [0.1, 8.43, 32.56], [-0.06, 10.95, 31.76], [-1.38, 6.37, 31.77], [-5.5, 6.14, 30.98], [-2.38, 7.75, 29.7], [-0.65, 10.07, 29.3], [-5.56, 6.27, 28.12], [2.21, 3.3, 27.39], [1.0, 9.61, 27.13], [-0.54, 7.44, 26.62], [-0.63, 10.46, 25.24], [-5.18, 3.77, 46.89], [1.05, 4.19, 45.86], [0.84, 6.68, 45.06], [-3.08, 3.96, 45.2], [3.3, 7.38, 44.32], [-4.09, 5.33, 43.13], [0.22, 5.83, 42.72], [3.37, 7.47, 41.46], [-4.71, 4.49, 40.67], [1.88, 5.4, 40.67], [-2.24, 5.18, 39.88], [0.88, 6.78, 38.62], [2.56, 9.09, 38.27], [-2.22, 5.2, 37.01], [0.25, 5.89, 36.22], [-3.71, 3.14, 36.22], [2.72, 6.57, 35.43], [-4.7, 4.51, 34.17], [-3.02, 6.82, 33.82], [2.74, 6.6, 32.56], [2.57, 9.12, 31.76], [1.26, 4.53, 31.77], [-2.87, 4.31, 30.98], [0.29, 5.93, 29.71], [1.98, 8.27, 29.28], [-2.73, 4.4, 28.2], [-3.07, 6.85, 27.32], [3.65, 7.96, 27.23], [2.13, 5.78, 26.27], [-4.55, 4.89, 25.69]], "relaxed_positions_A": [[1.28, 6.02, 6.87], [0.29, 7.49, 7.75], [1.09, 9.31, 7.57], [2.63, 5.41, 8.29], [-1.4, 7.13, 8.68], [2.58, 8.97, 9.41], [-3.71, 5.07, 10.04], [0.0, 6.79, 10.57], [1.32, 8.59, 11.39], [-0.0, 10.15, 11.76], [-1.56, 6.36, 12.33], [2.64, 8.05, 12.91], [-3.96, 4.12, 13.28], [0.0, 5.93, 14.07], [1.56, 7.62, 14.65], [0.0, 9.31, 15.22], [-1.32, 5.62, 16.02], [2.64, 7.2, 16.38], [-4.2, 3.39, 16.96], [-5.27, 5.08, 17.54], [1.32, 6.65, 17.9], [0.0, 8.46, 18.69], [-6.35, 4.64, 19.29], [2.57, 6.29, 19.88], [-1.35, 8.12, 20.61], [-5.28, 4.18, 21.05], [1.07, 5.86, 21.66], [-0.07, 7.57, 22.14], [1.31, 9.09, 22.6], [-2.74, 5.37, 23.4], [-1.05, 7.02, 23.86], [2.29, 8.22, 24.89], [-3.99, 6.02, 6.87], [-4.98, 7.49, 7.75], [3.73, 3.81, 7.57], [-2.64, 5.41, 8.29], [1.24, 1.63, 8.68], [-2.69, 8.97, 9.41], [6.84, 5.07, 10.04], [-5.27, 6.79, 10.57], [3.95, 3.1, 11.39], [2.63, 4.66, 11.76], [1.08, 0.86, 12.33], [-2.64, 8.05, 12.91], [-1.32, 9.62, 13.28], [-5.27, 5.93, 14.07], [-3.71, 7.62, 14.65], [2.64, 3.82, 15.22], [-6.59, 5.62, 16.02], [-2.64, 7.2, 16.38], [-1.56, 8.89, 16.96], [5.27, 5.08, 17.54], [-3.96, 6.65, 17.9], [2.64, 2.97, 18.69], [4.18, 4.65, 19.27], [-2.71, 6.31, 19.9], [1.31, 2.66, 20.62], [5.26, 4.22, 21.0], [-4.25, 5.9, 21.66], [2.56, 2.15, 22.19], [3.9, 3.73, 22.54], [0.2, 0.21, 23.0], [1.68, 1.8, 24.0], [-2.43, 8.87, 24.28], [6.56, 6.02, 6.87], [-2.35, 1.99, 7.75], [-1.55, 3.81, 7.57], [-0.01, 10.91, 8.29], [3.87, 7.13, 8.68], [-0.06, 3.47, 9.41], [1.57, 5.07, 10.04], [5.28, 6.79, 10.57], [-1.32, 3.1, 11.39], [-2.64, 4.66, 11.76], [3.71, 6.36, 12.33], [0.0, 2.55, 12.91], [1.32, 4.12, 13.28], [5.27, 5.93, 14.07], [-1.08, 2.13, 14.65], [-2.64, 3.82, 15.22], [3.96, 5.62, 16.02], [0.0, 1.7, 16.38], [1.08, 3.39, 16.96], [0.0, 5.08, 17.54], [-1.32, 1.16, 17.9], [-2.64, 2.97, 18.69], [-1.08, 4.67, 19.27], [0.03, 0.84, 19.83], [3.9, 8.14, 20.55], [-0.03, 4.2, 21.01], [6.33, 5.92, 21.48], [-2.69, 2.11, 22.02], [-1.34, 3.61, 22.51], [2.29, 5.42, 23.73], [4.24, 7.08, 23.72], [0.69, 3.66, 25.16], [-2.48, 1.97, 46.91], [-4.17, 7.89, 45.88], [3.54, 4.88, 45.08], [-0.39, 2.16, 45.22], [6.0, 5.58, 44.33], [-1.4, 3.53, 43.14], [2.92, 4.03, 42.73], [6.06, 5.67, 41.47], [-2.01, 2.69, 40.68], [4.58, 3.6, 40.69], [0.46, 3.38, 39.9], [3.58, 4.98, 38.64], [5.26, 7.29, 38.29], [0.48, 3.4, 37.02], [2.95, 4.09, 36.23], [-1.01, 1.34, 36.24], [5.42, 4.78, 35.45], [-2.01, 2.71, 34.19], [-0.33, 5.02, 33.83], [5.44, 4.8, 32.57], [5.27, 7.32, 31.78], [-3.96, 8.23, 31.79], [-0.17, 2.51, 31.0], [2.95, 4.14, 29.74], [4.58, 6.49, 29.35], [-0.1, 2.52, 28.18], [-0.21, 5.02, 27.39], [6.25, 6.01, 27.43], [4.75, 3.95, 26.61], [-1.99, 2.47, 25.65], [0.15, 0.14, 46.91], [-1.53, 6.06, 45.88], [-1.73, 8.55, 45.08], [-5.66, 5.82, 45.22], [0.72, 9.24, 44.33], [1.24, 1.7, 43.14], [-2.36, 7.69, 42.73], [0.79, 9.33, 41.47], [0.62, 0.86, 40.68], [-0.7, 7.27, 40.69], [-4.82, 7.04, 39.9], [-1.69, 8.64, 38.64], [-0.01, 10.95, 38.29], [-4.8, 7.06, 37.02], [-2.33, 7.75, 36.23], [-6.28, 5.0, 36.24], [0.14, 8.44, 35.45], [0.63, 0.88, 34.19], [2.31, 3.19, 33.83], [0.16, 8.46, 32.57], [-0.0, 10.98, 31.78], [-1.32, 6.4, 31.79], [-5.44, 6.17, 31.0], [-2.31, 7.78, 29.74], [-0.59, 10.1, 29.35], [-5.48, 6.26, 28.12], [2.3, 3.32, 27.41], [1.03, 9.66, 27.16], [-0.52, 7.5, 26.64], [-0.6, 10.5, 25.24], [-5.12, 3.8, 46.91], [1.11, 4.22, 45.88], [0.9, 6.72, 45.08], [-3.02, 3.99, 45.22], [3.36, 7.41, 44.33], [-4.03, 5.36, 43.14], [0.28, 5.86, 42.73], [3.43, 7.5, 41.47], [-4.65, 4.52, 40.68], [1.94, 5.44, 40.69], [-2.18, 5.21, 39.9], [0.94, 6.81, 38.64], [2.62, 9.12, 38.29], [-2.16, 5.23, 37.02], [0.31, 5.92, 36.23], [-3.65, 3.17, 36.24], [2.78, 6.61, 35.45], [-4.64, 4.55, 34.19], [-2.96, 6.86, 33.83], [2.8, 6.63, 32.57], [2.63, 9.15, 31.78], [1.32, 4.57, 31.79], [-2.81, 4.34, 31.0], [0.35, 5.97, 29.74], [2.04, 8.31, 29.29], [-2.69, 4.41, 28.2], [-3.01, 6.85, 27.39], [3.73, 7.97, 27.24], [2.13, 5.78, 26.3], [-4.45, 4.92, 25.61]], "largest_force_eV_per_A": 0.061}, "notes_on_the_results": {"warnings": ["Alone, the slab of OsSb₂ has states deep in its gap, as a face that isn't fully reconstructed does. Its bare levels, the dipole and the work may therefore be far from a real surface's, and so may the line-up where the crystals hardly bond.", "In r²SCAN's narrower gaps the two crystals' bands overlap, so charge that passes between them may make the offsets too small.", "The joined cell has rearranged, moving an atom of Sb in OsSb₂ by 1.5 Å, and another search could end elsewhere.", "The crystals have begun to react or mix, and the values include that. These atoms have lost at least half of their shortest bonds to their own crystal, and are bonded to the other: 1 Cu of CuBSe₂ (from Se to Os)."]}, "run_times": ["structure search with the learned potential PET-MAD and D3 (186 atoms): 471 s on 16 vCPUs (AMD EPYC).", "r²SCAN+rVV10 potentials and edges of a bulk crystal in our DFT code, 2 runs (6 to 8 atoms): 4 to 9 s each on 16 vCPUs (AMD EPYC).", "HSE06 band edges of a bulk crystal in our DFT code, 2 runs (6 to 8 atoms): 11 to 15 s each on 16 vCPUs (AMD EPYC).", "r²SCAN+rVV10 relaxation of a slab in our DFT code, 5 runs (90 to 186 atoms): 93 to 2,838 s each on 16 vCPUs (AMD EPYC).", "r²SCAN+rVV10 single point of a slab in our DFT code, 2 runs (186 atoms): 476 to 488 s each on 60 vCPUs (AMD EPYC, Intel Xeon).", "r²SCAN+rVV10 single point of a slab in our DFT code, 3 runs (90 to 96 atoms): 143 to 277 s each on 16 vCPUs (AMD EPYC, Intel Xeon)."]}